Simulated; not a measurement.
{"property": "local vibrational modes of a defect", "host": "zinc-blende CdTe", "formula": "CdTe", "defect": "F on a site of Te paired with a vacancy of Cd", "symbol": "F_Te–v_Cd", "charge": "-1", "space_group_of_the_host": "F-43m", "series": ["Local modes of F on a site of Te paired with another defect, in zinc-blende CdTe", "Local modes of F_Te–v_Cd in zinc-blende CdTe, by charge", "Local modes of F_Te–v_Cd(-1) across hosts"], "method": "Every value is calculated by DFT, and not measured, in the plane-wave PAW program VASP 6.6.1, and is in the meta-GGA r²SCAN unless it's under another method's name. The cell has 64 sites, on the lattice of r²SCAN in our DFT code, with a shifted 2×2×2 k-mesh, a cutoff of 500 eV and the PAW files Cd_GW, F_GW_new and Te_GW. Its charge has a uniform background, and its forces no correction for that. Each run began with a rough one in PBEsol, from neutral atoms, whose mismatch in charge can set off a BRMIX warning there. The form and spin that it starts from were the lowest at this charge in HSE06, in a search of many sites, shapes and spins in our DFT code, on an earlier build, in which this charge is stable for some Fermi levels. That leaves out states whose carrier spreads into the host's bands. Such a search misses a lower form in about 4% of cases. r²SCAN relaxed that start, and moved the light atom (F#1) by ±0.02 Å along three axes. The other force constants began as the perfect supercell's in r²SCAN, with guessed springs for new bonds. Those that a local mode needs were then calculated, by further moves along it, until at least 95% of it lay along calculated moves. That analysis is by our own code. To compare methods, r²SCAN, the screened hybrid HSE06 and the GGAs PBEsol and RPBE were each set to relax the defect in a cell of 64 sites with one k-point, and to move it there along the highest of those modes, up to three (only the highest of a degenerate set), allowing for a small change in their shape. All keep that one lattice. Each method's own would change its values. There is no dispersion term, spin–orbit coupling, temperature or zero-point expansion of the lattice.", "lab_check": "For modes of heavier atoms, r²SCAN passed a check against 45 measured lines in semiconductors, with none in an oxide. It found no mode for one. Its harmonic values of the rest were 2.0% off on average and 9% at worst, and its changes between defects in one host were 8% off, with the right sign in 269 of the 270 that were over 3%. HSE06 was about 2% off, and PBEsol and RPBE 3 to 4% too low. Over both H and heavier atoms, 45 isotope shifts were 4.6% off. Most of the measured lines were read in abstracts, reviews and tables, and no mode in a gap of the host's bands was among them.", "known_error": "No larger cell was tried in this host. In silicon, a cell of this size with this k-mesh mostly gave wavenumbers up to 3% lower than one of 216 sites, and another structure for H beside Pt or Ag. Harder PAW files at 950 eV changed 115 defects' modes by 0.5% on average and 7% at most. Moving every atom changed three defects' by at most 0.2%. A mode near a band's edge can count as local in one cell and not in another, and one can be missed if it's weakly localised, above all in a gap, or if it lies mostly on a displaced neighbour. Under 1,000 cm⁻¹ HSE06's values, which come from its forces, are now and then rough. ", "definitions": "A local mode here lies outside the perfect crystal's phonon bands (over 1% above their top, or in a gap and 2.5% clear of them), and has at least 30% of its kinetic energy on the light atoms and their neighbours. The defect's other atoms may have modes of their own, which are given apart, and only where they were calculated and lie over 2% above the bands. The point group is that of the atoms within about 3 Å of the defect, to 0.05 Å. Modes that it makes degenerate are given as one, at their mean, since the cell's shape and its k-points can split them, and can lower the point group too. Wavenumbers are harmonic unless they're called anharmonic, and are for each element's commonest isotope. Whether a mode shows in infrared absorption or Raman scattering isn't calculated. A light atom's force constants and own wavenumbers are with every other atom held, along its three principal axes, and aren't lines of a spectrum. Its quartiles are those of the wavenumbers among which its kinetic energy along that axis is shared once all atoms move. Inside the host's bands these are rough, since they rest mostly on the perfect crystal's force constants, and are no sharp lines. A small v is a vacancy.", "structure_in_r²SCAN": {"shape": "One F lies between the sites, with 2 Cd at 2.21 Å. A 4-fold site of Te is empty, 1.10 Å from the F. A 4-fold site of Cd is empty, 3.70 Å from the F. The two empty sites are 2.84 Å apart.", "point_group": "Cs", "atoms_Å": {"F#1": "0.000 0.000 0.000", "Cd#2": "1.628 -0.658 1.335", "Cd#3": "-1.345 -0.651 -1.630", "Cd#4": "-1.870 3.121 1.835"}, "largest_force_left_eV/Å": 0.007}, "electrons_in_r²SCAN": {"net_spin_μB": 0, "least_gap_within_one_spin_at_the_k_point_eV": 1.9, "energies_of_other_net_spins_above_it_unrelaxed_with_64_sites_and_one_k_point_eV": {"2 μB": 1.93}}, "top_of_the_host's_phonon_bands_in_r²SCAN": "158 cm⁻¹, from the force constants of a perfect cell of 216 sites. Those lack the long-range field of the longest longitudinal optical waves, which may lie higher, or in a gap. Without that field a gap among the optical bands can also close, and a mode in it then isn't listed.", "local_modes": [{"r²SCAN_wavenumber_cm⁻¹": 347, "degeneracy": 1, "lies": "119% above the host's phonon bands", "motion": "F#1 moves to and fro between Cd#2 and Cd#3, lengthening one distance as it shortens the other: an asymmetric stretch.", "shares_of_its_kinetic_energy": {"F#1": 0.94, "Cd#2": 0.03, "Cd#3": 0.03}, "moves_for_a_longest_of_1": {"F#1": "-0.71 0.01 -0.70", "Cd#2": "0.06 -0.01 0.05", "Cd#3": "0.04 0.01 0.05"}, "changes_of_bonds_with_those_moves": {"F#1–Cd#2": 1.03, "F#1–Cd#3": -1.02}, "direction_of_F#1's_move": "1° from a ⟨110⟩ direction", "by_method_with_64_sites_and_one_k_point_cm⁻¹": {"r²SCAN": 348, "HSE06": 331, "PBEsol": 327, "RPBE": 287}, "methods'_range_as_%_of_their_mean": 18.7}, {"r²SCAN_wavenumber_cm⁻¹": 196, "degeneracy": 1, "lies": "24% above the host's phonon bands", "shares_of_its_kinetic_energy": {"F#1": 0.62, "Cd#3": 0.18, "Cd#2": 0.18}, "moves_for_a_longest_of_1": {"F#1": "-0.14 0.98 0.16", "Cd#2": "0.17 -0.08 0.11", "Cd#3": "-0.11 -0.08 -0.17"}, "changes_of_bonds_with_those_moves": {"F#1–Cd#2": 0.51, "F#1–Cd#3": 0.54}, "direction_of_F#1's_move": "12° from a ⟨100⟩ direction", "by_method_with_64_sites_and_one_k_point_cm⁻¹": {"r²SCAN": 200, "HSE06": 194, "PBEsol": 184, "RPBE": 197}, "methods'_range_as_%_of_their_mean": 8.2}], "light_atoms_in_r²SCAN": [{"atom": "F#1", "neighbours_Å": {"Cd#2": 2.206, "Cd#3": 2.211}, "angle_between_them_°": 144, "principal_axes": [{"axis": "-0.71 0.01 -0.70", "force_constant_eV/Å²": 7.88, "own_wavenumber_cm⁻¹": 336, "quartiles_cm⁻¹": [350, 350, 350]}, {"axis": "-0.13 0.98 0.14", "force_constant_eV/Å²": 1.88, "own_wavenumber_cm⁻¹": 164, "quartiles_cm⁻¹": [100, 200, 200]}, {"axis": "0.69 0.19 -0.69", "force_constant_eV/Å²": 0.95, "own_wavenumber_cm⁻¹": 116, "quartiles_cm⁻¹": [110, 120, 120]}]}], "bonds_by_method_with_64_sites_and_one_k_point_Å": {"mean from F#1 to Cd#2 and Cd#3": {"r²SCAN": 2.208, "HSE06": 2.212, "PBEsol": 2.213, "RPBE": 2.268}}, "host_crystal": {"primitive_cell_Å": ["3.2787 -3.2787 0.0000", "-3.2787 0.0000 -3.2787", "3.2787 3.2787 0.0000"], "supercell_matrices": {"64 sites": [[-2, -4, -2], [-2, 0, 2], [-2, 0, -2]]}}, "run_times": ["r²SCAN relaxation, force constants and local modes, in VASP, in the small cell, on a 2×2×2 k-mesh (63 atoms): 7,374 s on 32 vCPUs (AMD EPYC).", "r²SCAN relaxation and displacements, in VASP, in the small cell (63 atoms): 1,367 s on 32 vCPUs (Intel Xeon).", "HSE06 relaxation and displacements, in VASP, in the small cell (63 atoms): 4,336 s on 32 vCPUs (AMD EPYC).", "PBEsol relaxation and displacements, in VASP, in the small cell (63 atoms): 491 s on 32 vCPUs (Intel Xeon).", "RPBE relaxation and displacements, in VASP, in the small cell (63 atoms): 399 s on 32 vCPUs (Intel Xeon).", "r²SCAN single point at another spin, in VASP, in the small cell (63 atoms): 195 s on 32 vCPUs (AMD EPYC)."]}